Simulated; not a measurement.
{"formula": "NbRu2P12", "space_group": "C2/c", "property": "orbital make-up of the electronic states", "method": {"name": "r²SCAN, with Löwdin's projections of the states", "program": "our DFT code", "known_error": "In our tests on 61 crystals, our DFT code and VASP agreed within 0.05 eV on a centre and 1 point on a share nine times in ten, but another choice of orbitals often changes a share by 10 to 60% of itself, and typically moves a centre by 0.1 eV, or by 0.3 for an early metal's d and 0.7 for a metal's p."}, "notes": ["Our DFT code projects the states on free atoms' orbitals, made orthogonal by Löwdin's method, and our own script averages over energy, so counts and shares are approximate.", "A shell's centre is the mean energy of the middle 80% of its filled states, over all its element's atoms, and its marks are the means around their 10% and 90% points. Its count includes its share of the bonds, so a formally empty shell has one too.", "Energies are from the Fermi level, and states are counted down to −12 eV, or −17 for Nb 4d and P 3p. A shell may have gaps between its marks, so its centre is a mean and needn't be a level. Weight in a distant band can pull a mark far out, and the centre too.", "Densities of states are of both spins, and are converged to about 5%, except beside narrow peaks and in dips. Those at the Fermi level are averaged over about 0.1 eV, so beside a steep edge they take in its tail.", "The rest of the states lies in shells that aren't named, such as most elements' outer s, or in no orbital, as between the atoms. Most metals' empty p shells aren't projected on, so their neighbours' counts and shares take in part of that weight."], "structure": {"cell": {"a": 16.417, "b": 5.853, "c": 10.824, "beta": 115.88}, "sites": [["Nb", "4e", 0, 0.1948, 0.25], ["Ru", "8f", 0.1792, 0.3101, 0.0467], ["P", "8f", 0.0275, 0.4571, 0.9236], ["P", "8f", 0.0619, 0.1459, 0.6651], ["P", "8f", 0.1138, 0.0637, 0.5033], ["P", "8f", 0.152, 0.3209, 0.2455], ["P", "8f", 0.1753, 0.3281, 0.8289], ["P", "8f", 0.2275, 0.3108, 0.5755]], "relaxed_in": "r²SCAN", "starting_structure": "a guess, made by putting other elements into another crystal's structure, and relaxing or resizing it with learned potentials"}, "values": {"filled_shells": {"Nb 4d": {"electrons_per_atom": 4.5, "centre_eV": -2.92, "lower_mark_eV": -8.0, "upper_mark_eV": -0.5}, "Ru 4d": {"electrons_per_atom": 7.3, "centre_eV": -3.61, "lower_mark_eV": -6.8, "upper_mark_eV": -1.8}, "P 3p": {"electrons_per_atom": 3.4, "centre_eV": -5.25, "lower_mark_eV": -10.8, "upper_mark_eV": -2.3}}, "states_at_the_fermi_level_per_eV_per_atom": 0.22, "mean_states_per_eV_per_atom_in_ranges_from_the_fermi_level": {"−1.5 to 0 eV": 0.13, "−0.3 to 0 eV": 0.17, "0 to 0.3 eV": 0.21, "0 to 1.5 eV": 0.36}, "shares_at_the_fermi_level_percent": {"P 3p": 44, "Ru 4d": 30, "Nb 4d": 12, "the rest": 14}, "states_at_the_fermi_level_per_eV_per_atom_of_its_element": {"Nb 4d": 0.4, "Ru 4d": 0.49, "P 3p": 0.12}}, "ground_state": {"method": "r²SCAN", "program": "our DFT code", "energy_above_hull_meV_per_atom": 23, "magnetic_order": "none"}, "notes_on_the_results": {"notes": ["Within 1.5 eV of the Fermi level the density of states, per eV and atom and averaged over about 0.1 eV, is highest (0.50) at +1.30 eV. Unaveraged, it is under 0.002, as in a gap or a very light band, from about −1.48 to −1.28 eV."]}, "run_times": {"this_property": ["Our DFT code, r²SCAN single point with density of states (30 atoms, 7×7×7 k-mesh, 13×13×13 k-mesh for the density of states): 4.9 min on 16 vCPUs (AMD EPYC)."]}}